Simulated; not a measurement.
{"formula": "Zr3TaRu4", "space_group": "R-3m", "property": "plasma frequency and Fermi velocity", "method": {"name": "r²SCAN", "program": "The DFT code and BoltzTraP2 26.3.1", "known_error": "In our tests on 28 metals, its plasma frequencies missed the measured ones by 13% in the median and were mostly too high, most of all in the magnets Fe and FeSn, at 1.7 and 2.6 times the measured."}, "notes": ["BoltzTraP2 interpolated the bands from 396 irreducible k-points. The sums over the Fermi surface are at 300 K, without spin–orbit coupling. The plasma frequency is Drude's, unscreened. All electrons are taken to have one mean free path λ, which isn't calculated. Correlations that make electrons heavier are left out."], "values": {"plasma_frequency_eV": 4.77, "rms_fermi_velocity_1e5_m_per_s": 5.65, "resistivity_times_mean_free_path_1e-16_ohm_m2": 13.8, "lowest_plasma_frequency_eV": 4.58, "highest_plasma_frequency_eV": 4.86, "resistivity_times_mean_free_path_along_best_axis_1e-16_ohm_m2": 13.5, "resistivity_times_mean_free_path_along_worst_axis_1e-16_ohm_m2": 14.6}, "structure": {"cell": {"a": 4.565, "c": 22.405}, "sites": [["Zr", "3a", 0, 0, 0], ["Zr", "6c", 0, 0, 0.2489], ["Ta", "3b", 0, 0, 0.5], ["Ru", "6c", 0, 0, 0.1268], ["Ru", "6c", 0, 0, 0.3771]], "relaxed_in": "r²SCAN", "starting_structure": "a guess, made by putting other elements into another crystal's structure, and relaxing or resizing it with learned potentials"}, "ground_state": {"method": "r²SCAN", "program": "dft", "energy_above_hull_meV_per_atom": 20, "magnetic_order": "none"}, "notes_on_the_results": {"notes": ["The plasma frequency is 4.86 eV in the ab plane and 4.58 along c, with a root mean square of 4.77. On their own k-mesh, these sums have 0.46 states per eV and atom at the Fermi level.", "The resistivity times λ is 13.5 × 10⁻¹⁶ Ω m² in the ab plane and 14.6 along c, with a harmonic mean of 13.8."]}, "run_times": {"this_property": ["r²SCAN single point with band energies (8 atoms, 392 k-points, bands at 58 k-points): 10 s on 4 vCPUs (AMD EPYC).", "r²SCAN single point with band energies, 4 runs (8 atoms, 392 k-points): from 8 s (bands at 169 k-points) to 14 s (bands at 320 k-points) on 16 vCPUs (AMD EPYC), summing to 47 s.", "BoltzTraP2, band interpolation and Boltzmann transport, 3 runs (8 atoms): from 7 s (6 bands, 396 irreducible k-points) to 10 s (6 bands, 169 irreducible k-points) on 4 vCPUs (AMD EPYC), summing to 26 s.", "Together these used 15 vCPU-minutes."]}}